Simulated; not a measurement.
{"formula": "Sr5Rh19P12", "space_group": "P-62m", "property": "orbital make-up of the electronic states", "method": {"name": "r²SCAN, with Löwdin's projections of the states", "program": "our DFT code", "known_error": "In our tests on 61 crystals, our DFT code and VASP agreed within 0.05 eV on a centre and 1 point on a share nine times in ten, but another choice of orbitals often changes a share by 10 to 60% of itself, and typically moves a centre by 0.1 eV, or by 0.3 for an early metal's d and 0.7 for a metal's p."}, "notes": ["Our DFT code projects the states on free atoms' orbitals, made orthogonal by Löwdin's method, and our own script averages over energy, so counts and shares are approximate.", "A shell's centre is the mean energy of the middle 80% of its filled states, over all its element's atoms, and its marks are the means around their 10% and 90% points. Its count includes its share of the bonds, so a formally empty shell has one too.", "Energies are from the Fermi level, and states are counted down to −12 eV, or −17 for P 3p. A shell may have gaps between its marks, so its centre is a mean and needn't be a level. Weight in a distant band can pull a mark far out, and the centre too.", "Densities of states are of both spins, and are converged to about 5%, except beside narrow peaks and in dips. Those at the Fermi level are averaged over about 0.1 eV, so beside a steep edge they take in its tail.", "The rest of the states lies in shells that aren't named, such as most elements' outer s, or in no orbital, as between the atoms. Most metals' empty p shells aren't projected on, so their neighbours' counts and shares take in part of that weight.", "The empty d shell of Sr is projected on for the shares, and not for the counts.", "The d shell of Sr is wide enough to take in part of the neighbours' states, so its weight at the Fermi level can be too high."], "structure": {"cell": {"a": 12.746, "c": 3.96}, "sites": [["Sr", "2c", "1/3", "2/3", 0], ["Sr", "3g", 0.184, 0, 0.5], ["Rh", "1a", 0, 0, 0], ["Rh", "3f", 0.547, 0, 0], ["Rh", "3g", 0.713, 0, 0.5], ["Rh", "6j", 0.181, 0.8022, 0], ["Rh", "6k", 0.1273, 0.4881, 0.5], ["P", "3f", 0.3702, 0, 0], ["P", "3f", 0.8149, 0, 0], ["P", "6k", 0.1672, 0.6878, 0.5]], "relaxed_in": "r²SCAN", "starting_structure": "a guess, made by putting other elements into another crystal's structure, and relaxing or resizing it with learned potentials"}, "values": {"filled_shells": {"Rh 4d": {"electrons_per_atom": 8.3, "centre_eV": -3.24, "lower_mark_eV": -5.9, "upper_mark_eV": -1.3}, "P 3p": {"electrons_per_atom": 3.6, "centre_eV": -5.18, "lower_mark_eV": -6.8, "upper_mark_eV": -1.7}}, "states_at_the_fermi_level_per_eV_per_atom": 0.59, "mean_states_per_eV_per_atom_in_ranges_from_the_fermi_level": {"−1.5 to 0 eV": 0.46, "−0.3 to 0 eV": 0.37, "0 to 0.3 eV": 0.68, "0 to 1.5 eV": 0.53}, "shares_at_the_fermi_level_percent": {"Rh 4d": 70, "P 3p": 17, "Sr 4d": 7, "the rest": 7}, "states_at_the_fermi_level_per_eV_per_atom_of_its_element": {"Sr 4d": 0.29, "Rh 4d": 0.78, "P 3p": 0.29}}, "ground_state": {"method": "r²SCAN", "program": "our DFT code", "energy_above_hull_meV_per_atom": 14, "magnetic_order": "none"}, "notes_on_the_results": {"notes": ["Within 1.5 eV of the Fermi level the density of states, per eV and atom and averaged over about 0.1 eV, is highest (1.03) at the lower end of that range. Within 1.5 eV of the Fermi level it is lowest (0.30) at −0.20 eV."]}, "run_times": {"this_property": ["Our DFT code, r²SCAN single point with density of states, 2 runs (36 atoms, 144 k-points, 612-point k-mesh for the density of states): 4.5 to 8.1 min each on 16 vCPUs (Intel Xeon).", "Of these, the runs added for the analysis of the shells (methods run: r²SCAN) used 2.2 vCPU-hours.", "Of these, the runs added for the analysis of the Fermi level (methods run: r²SCAN) used 72 vCPU-minutes.", "A calculation may also rest on runs that weren't added for it."]}}